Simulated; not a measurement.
{"material": "Pnma YF₃(101) on P4₁2₁2 TeO₂(110)", "family": "junctions of semiconductors and insulators", "design": {"substrate": "TeO2", "film": "YF3", "fit": 1}, "method": "One abrupt interface between two stoichiometric slabs in vacuum, at 0 K, with the film strained to the substrate. Indices are on the axes of each space group's standard setting. Each crystal was relaxed beforehand in r²SCAN+rVV10 in VASP. The learned potential PET-MAD ranked its faces and endings, and with D3 chose the arrangement, and but for magnetic metals and some other magnets set the film's thinning and inner displacements and each slab's far face, which DFT holds as they are. r²SCAN+rVV10 in our DFT code (PAW, 480 eV, dipole correction) relaxed up to 6 Å on each side of the interface, and the same atoms of each slab alone, for up to three pairs of endings. The values are those of the pair with the highest work of separation less the cost of its two cuts, which is the potential's less what the bare slabs gain in DFT. Band edges are those of the unstrained bulk crystals in HSE06, plus any spin–orbit shift from r²SCAN in VASP, lined up by the atoms' potentials in each slab's middle, and followed to the interface along any field there.", "check_against_measurements": {"summary": "The valence offsets were compared with published measurements on 103 pairs, whatever face was measured, and the conduction offsets on 40, many of them derived from measured gaps. They were 0.91 and 0.93 eV off (root mean square). Half of the valence offsets were within 0.38 eV, but 19 missed by over 1 eV, and the worst by 3.9 eV. Sorted afterwards, those with a face that is said to be made neutral by a partly filled plane, or with a warning of a field, did no better than predicting no change, and those with a gap of over 6 eV were about 1.2 eV off. The work and the dipole are unchecked. About a fifth of the library was added after this comparison: most of its magnets, ordered alloys and semimetals, every crystal of over 24 atoms, and those with Pr, Nd or a noble gas.", "properties": {"valence offset": {"bar": "missed, with a mean error in a change of 0.92 eV, against a bar of 0.35 and 1.76 for predicting no change", "least_change_taken_as_resolved": "0.95 eV"}, "conduction offset": {"bar": "missed, with a mean error in a change of 0.70 eV, against a bar of 0.35 and 1.42 for predicting no change", "least_change_taken_as_resolved": "0.95 eV"}}}, "warnings": ["Nothing tests how far the two crystals would react in time, or whether this interface could be grown. Other faces, endings or oxygen contents can give very different values."], "caution": "Some of these results are doubtful; see the notes after them.", "substrate": {"formula": "TeO2", "space_group": "P4_12_12", "lattice_lengths_A": [4.776, 4.776, 7.6], "face": "(110)", "cells_in_the_ending": 1, "outer_planes_before_relaxing": "O, Te₂ at 0.5 Å, O at 0.8 Å, O₂ at 1.7 Å (the cut goes through a plane of TeO₂, and leaves it partly filled, with O)", "on_the_relaxed_bare_face": "each element's outermost atom lies at a depth of 0.0 Å for O and 0.8 Å for Te", "hse06_gap_eV": 4.13, "r2scan_rvv10_gap_without_spin_orbit_coupling_eV": 3.46, "spin_orbit_coupling_included": true, "bare_ionisation_energy_eV": 6.51, "bare_electron_affinity_eV": 2.39}, "film": {"formula": "YF3", "space_group": "Pnma", "lattice_lengths_A": [6.37, 6.835, 4.34], "face": "(101)", "cells_in_the_ending": 1, "outer_planes_before_relaxing": "F, F at 0.6 Å, F₂ at 1.0 Å, Y at 1.3 Å (the cut goes through a plane of F₂, and leaves it partly filled, with F)", "on_the_relaxed_bare_face": "each element's outermost atom lies at a depth of 0.0 Å for F and 1.3 Å for Y", "note": "The lattice lengths are the unstrained crystal's, and the bare levels the strained film's.", "hse06_gap_eV": 10.31, "r2scan_rvv10_gap_without_spin_orbit_coupling_eV": 8.72, "spin_orbit_coupling_included": true, "bare_ionisation_energy_eV": 10.99, "bare_electron_affinity_eV": 0.67}, "fit": "1 cell of YF₃(101) on 1 of TeO₂(110), with [010] along [1-10], in 51.3 Å² and 168 atoms; the film is strained by −1.2% and −1.4% in the plane and +1.3% along its normal", "values": {"valence_offset_eV": -3.83, "conduction_offset_eV": 2.35, "work_of_separation_J_per_m2": 0.5, "shortest_distance_across_A": 2.27, "interface_dipole_eV": 0.64, "alignment": "straddling (type I), with the lower conduction edge in TeO₂ and the higher valence edge in TeO₂"}, "standard_errors": {}, "definitions": {"valence_offset_eV": "The film's valence edge less the substrate's.", "conduction_offset_eV": "The film's conduction edge less the substrate's.", "work_of_separation_J_per_m2": "The energy to part the interface into two relaxed slabs, with the film still strained.", "shortest_distance_across_A": "The shortest distance between an atom of the substrate and one of the film.", "interface_dipole_eV": "How far joining raises the film's levels against the substrate's, from where a common vacuum level puts them."}, "search": ["the learned potential PET-MAD, with D3's dispersion, relaxed 32 placings of 2 pairs of endings, and has a work of separation of 0.51 J/m² for this one", "TeO₂ ends, before relaxing and in one cell of its face, in O, Te₂ at 0.5 Å, O at 0.8 Å, O₂ at 1.7 Å (the cut goes through a plane of TeO₂, and leaves it partly filled, with O)", "YF₃ ends, before relaxing and in one cell of its face, in F, F at 0.6 Å, F₂ at 1.0 Å, Y at 1.3 Å (the cut goes through a plane of F₂, and leaves it partly filled, with F)"], "other_endings": ["in the same DFT with TeO₂ ending in Te₂, O₂ at 0.4 Å, O₂ at 1.3 Å, O₂ at 2.0 Å (the cut goes through a plane of Te₄, and leaves it partly filled, with Te₂), which ranks 0.09 J/m² behind: valence offset −3.90 eV, conduction offset +2.29 eV, dipole +1.02 eV and work of separation 0.34 J/m², with a bare ionisation energy of 6.07 eV for TeO₂ and Y–O nearest across (its joined cell's furthest atom, of O, moved 1.48 Å; less sure, for a rearranged joined cell and the start of a reaction or of mixing)"], "bonding": "shortest distance across 2.27 Å (Y–O, the film's atom first); contacts within 1.17 times their covalent radii and 0.7 Å of both atoms' shortest: Y–O 1.9 per nm² at 2.27 Å", "structure": {"cell_A": [[6.754, 0.0, 0.0], [0.0, 7.6, 0.0], [0.0, 0.0, 60.48]], "symbols": "O Te Te O O O O O O O Te Te Te Te O O O O O O O O Te Te Te Te O O O O O O O O Te Te Te Te O O O O O O O O Te Te Te Te O O O O O O O O Te Te Te Te O O O O O O O Te Te O F F F F Y Y F F F F Y Y F F F F F F F F Y Y F F F F Y Y F F F F F F F F Y Y F F F F Y Y F F F F F F F F Y Y F F F F Y Y F F F F F F F F Y Y F F F F Y Y F F F F F F F F Y Y F F F F Y Y F F F F", "substrate_atoms": 72, "positions_from_the_learned_potential_A": [[5.14, 2.94, 7.9], [3.64, 2.23, 8.6], [6.25, 7.58, 8.71], [4.35, 0.4, 8.9], [0.32, 1.21, 9.82], [6.2, 6.06, 9.77], [2.92, 5.31, 10.61], [3.8, 2.48, 10.51], [1.27, 3.25, 11.38], [5.36, 4.21, 11.63], [3.27, 3.94, 11.76], [0.09, 1.89, 11.9], [6.54, 5.65, 11.86], [3.31, 7.56, 12.03], [5.35, 7.08, 12.26], [1.26, 0.44, 12.33], [3.74, 1.36, 13.25], [2.92, 6.15, 13.25], [6.38, 5.25, 13.96], [0.41, 2.4, 13.91], [4.71, 3.31, 14.87], [2.04, 4.29, 14.87], [0.0, 3.8, 15.12], [3.53, 1.9, 15.28], [3.22, 5.7, 15.28], [0.0, 0.0, 15.43], [2.04, 7.11, 15.68], [4.71, 0.49, 15.68], [0.41, 1.41, 16.61], [6.35, 6.19, 16.61], [2.97, 5.21, 17.32], [3.78, 2.39, 17.32], [1.34, 3.31, 18.25], [5.42, 4.29, 18.25], [3.38, 3.8, 18.5], [0.15, 1.9, 18.65], [6.6, 5.7, 18.65], [3.38, 0.0, 18.81], [5.42, 7.11, 19.06], [1.34, 0.49, 19.06], [3.78, 1.41, 19.99], [2.97, 6.19, 19.99], [6.35, 5.21, 20.7], [0.41, 2.39, 20.7], [4.71, 3.31, 21.62], [2.04, 4.29, 21.62], [0.0, 3.8, 21.88], [3.53, 1.9, 22.03], [3.22, 5.7, 22.03], [0.0, 0.0, 22.19], [2.04, 7.11, 22.44], [4.71, 0.49, 22.44], [0.4, 1.45, 23.34], [6.35, 6.2, 23.4], [2.98, 5.18, 24.06], [3.81, 2.36, 24.06], [1.37, 3.29, 25.03], [5.45, 4.27, 24.96], [3.4, 3.77, 25.28], [0.17, 1.88, 25.43], [6.61, 5.71, 25.44], [3.44, 0.2, 25.57], [5.45, 7.13, 25.89], [1.36, 0.45, 25.72], [3.81, 1.61, 26.67], [2.99, 6.35, 26.87], [6.23, 5.08, 27.48], [0.43, 2.32, 27.47], [2.13, 4.36, 28.41], [0.27, 3.79, 28.6], [3.15, 5.99, 28.73], [1.98, 7.22, 29.39], [4.71, 2.35, 52.58], [4.72, 6.01, 52.07], [0.02, 0.12, 51.83], [2.65, 0.12, 51.83], [4.71, 4.04, 51.22], [4.71, 0.49, 51.16], [0.12, 4.66, 51.01], [2.56, 4.66, 51.0], [6.07, 2.33, 50.43], [3.36, 2.33, 50.43], [1.34, 6.64, 50.46], [1.34, 3.09, 49.8], [5.97, 6.8, 49.62], [3.46, 6.8, 49.62], [1.34, 0.9, 49.2], [4.72, 4.42, 49.01], [1.34, 5.1, 48.64], [4.71, 1.1, 48.29], [0.08, 2.79, 47.97], [2.59, 2.79, 47.97], [4.71, 6.56, 47.72], [4.71, 3.01, 47.18], [0.08, 7.13, 47.16], [2.59, 7.13, 47.16], [5.98, 4.84, 46.77], [3.45, 4.84, 46.77], [1.34, 1.36, 46.7], [1.34, 5.45, 46.25], [5.98, 1.61, 45.92], [3.45, 1.61, 45.92], [1.33, 3.29, 45.53], [4.72, 6.88, 45.36], [1.33, 7.51, 44.91], [4.71, 3.49, 44.75], [0.07, 5.17, 44.36], [2.6, 5.17, 44.36], [4.71, 1.34, 44.03], [4.71, 5.42, 43.57], [0.07, 1.95, 43.51], [2.6, 1.95, 43.51], [5.98, 7.25, 43.13], [3.45, 7.25, 43.14], [1.34, 3.77, 43.07], [1.34, 0.26, 42.61], [5.98, 4.02, 42.29], [3.45, 4.02, 42.29], [1.33, 5.7, 41.9], [4.72, 1.69, 41.73], [1.33, 2.31, 41.28], [4.71, 5.9, 41.12], [0.07, 7.58, 40.73], [2.6, 7.58, 40.73], [4.71, 3.75, 40.4], [4.71, 0.23, 39.94], [0.07, 4.35, 39.88], [2.6, 4.35, 39.88], [5.98, 2.06, 39.5], [3.45, 2.06, 39.5], [1.34, 6.18, 39.44], [1.34, 2.67, 38.98], [5.98, 6.43, 38.66], [3.45, 6.43, 38.66], [1.33, 0.51, 38.27], [4.72, 4.1, 38.1], [1.33, 4.72, 37.65], [4.71, 0.71, 37.49], [0.07, 2.39, 37.09], [2.6, 2.39, 37.09], [4.71, 6.16, 36.77], [4.71, 2.65, 36.34], [0.07, 6.76, 36.21], [2.61, 6.77, 36.21], [5.97, 4.47, 35.88], [3.46, 4.47, 35.88], [1.33, 1.0, 35.79], [1.34, 5.07, 35.34], [5.96, 1.23, 35.05], [3.45, 1.24, 35.02], [1.34, 2.92, 34.61], [4.73, 6.53, 34.37], [1.36, 7.22, 33.94], [4.71, 3.09, 33.82], [0.05, 4.86, 33.5], [2.62, 4.84, 33.5], [4.73, 0.9, 33.2], [4.71, 4.99, 32.64], [0.02, 1.58, 32.62], [2.75, 1.64, 32.46], [5.91, 6.94, 31.92], [3.48, 6.89, 32.0], [1.33, 3.47, 32.15], [1.35, 7.57, 31.57], [5.97, 3.75, 31.37], [3.35, 4.01, 31.22], [1.17, 5.42, 31.12], [1.2, 2.0, 30.46]], "relaxed_positions_A": [[5.14, 2.94, 7.9], [3.64, 2.23, 8.6], [6.25, 7.58, 8.71], [4.35, 0.4, 8.9], [0.32, 1.21, 9.82], [6.2, 6.06, 9.77], [2.92, 5.31, 10.61], [3.8, 2.48, 10.51], [1.27, 3.25, 11.38], [5.36, 4.21, 11.63], [3.27, 3.94, 11.76], [0.09, 1.89, 11.9], [6.54, 5.65, 11.86], [3.31, 7.56, 12.03], [5.35, 7.08, 12.26], [1.26, 0.44, 12.33], [3.74, 1.36, 13.25], [2.92, 6.15, 13.25], [6.38, 5.25, 13.96], [0.41, 2.4, 13.91], [4.71, 3.31, 14.87], [2.04, 4.29, 14.87], [0.0, 3.8, 15.12], [3.53, 1.9, 15.28], [3.22, 5.7, 15.28], [0.0, 0.0, 15.43], [2.04, 7.11, 15.68], [4.71, 0.49, 15.68], [0.41, 1.41, 16.61], [6.35, 6.19, 16.61], [2.97, 5.21, 17.32], [3.78, 2.39, 17.32], [1.34, 3.31, 18.25], [5.42, 4.29, 18.25], [3.38, 3.8, 18.5], [0.15, 1.9, 18.65], [6.6, 5.7, 18.65], [3.38, 0.0, 18.81], [5.42, 7.11, 19.06], [1.34, 0.49, 19.06], [3.78, 1.41, 19.99], [2.97, 6.19, 19.99], [6.35, 5.21, 20.7], [0.41, 2.39, 20.7], [4.71, 3.31, 21.62], [2.04, 4.29, 21.62], [0.0, 3.8, 21.88], [3.53, 1.9, 22.03], [3.22, 5.7, 22.03], [0.0, 0.0, 22.19], [2.04, 7.11, 22.44], [4.71, 0.49, 22.44], [0.39, 1.44, 23.34], [6.36, 6.21, 23.41], [2.98, 5.18, 24.07], [3.81, 2.37, 24.07], [1.36, 3.3, 25.03], [5.44, 4.28, 24.98], [3.4, 3.78, 25.27], [0.17, 1.88, 25.41], [6.6, 5.71, 25.42], [3.44, 0.21, 25.58], [5.44, 7.11, 25.89], [1.36, 0.47, 25.72], [3.81, 1.58, 26.71], [2.97, 6.35, 26.87], [6.24, 5.08, 27.5], [0.42, 2.34, 27.47], [2.13, 4.37, 28.42], [0.27, 3.79, 28.59], [3.18, 5.96, 28.71], [2.03, 7.18, 29.43], [4.72, 2.33, 52.57], [4.73, 5.99, 52.07], [0.03, 0.1, 51.83], [2.66, 0.1, 51.83], [4.72, 4.02, 51.21], [4.72, 0.48, 51.15], [0.12, 4.64, 51.0], [2.57, 4.64, 51.0], [6.08, 2.31, 50.42], [3.37, 2.31, 50.43], [1.34, 6.62, 50.45], [1.34, 3.08, 49.8], [5.97, 6.78, 49.61], [3.47, 6.78, 49.61], [1.35, 0.89, 49.19], [4.73, 4.4, 49.0], [1.34, 5.08, 48.64], [4.72, 1.08, 48.29], [0.09, 2.77, 47.96], [2.6, 2.77, 47.96], [4.72, 6.54, 47.72], [4.72, 2.99, 47.17], [0.09, 7.11, 47.16], [2.6, 7.11, 47.15], [5.99, 4.82, 46.76], [3.46, 4.82, 46.76], [1.34, 1.34, 46.7], [1.34, 5.43, 46.24], [5.98, 1.59, 45.91], [3.46, 1.6, 45.91], [1.34, 3.27, 45.52], [4.72, 6.86, 45.36], [1.34, 7.49, 44.91], [4.72, 3.48, 44.74], [0.08, 5.15, 44.35], [2.61, 5.16, 44.35], [4.72, 1.32, 44.02], [4.72, 5.41, 43.57], [0.08, 1.93, 43.5], [2.61, 1.93, 43.5], [5.99, 7.23, 43.13], [3.46, 7.23, 43.13], [1.34, 3.75, 43.07], [1.34, 0.24, 42.61], [5.98, 4.0, 42.28], [3.46, 4.0, 42.28], [1.34, 5.68, 41.89], [4.72, 1.67, 41.73], [1.34, 2.3, 41.28], [4.72, 5.88, 41.11], [0.08, 7.56, 40.72], [2.61, 7.56, 40.72], [4.72, 3.73, 40.39], [4.72, 0.22, 39.94], [0.08, 4.34, 39.87], [2.61, 4.34, 39.87], [5.99, 2.04, 39.5], [3.46, 2.04, 39.5], [1.34, 6.16, 39.43], [1.34, 2.65, 38.98], [5.98, 6.41, 38.65], [3.46, 6.41, 38.65], [1.34, 0.49, 38.26], [4.72, 4.08, 38.1], [1.34, 4.71, 37.64], [4.72, 0.69, 37.48], [0.08, 2.37, 37.09], [2.61, 2.37, 37.09], [4.72, 6.14, 36.76], [4.72, 2.63, 36.32], [0.08, 6.75, 36.22], [2.62, 6.76, 36.23], [5.98, 4.46, 35.88], [3.46, 4.46, 35.88], [1.34, 0.98, 35.79], [1.34, 5.08, 35.33], [5.97, 1.21, 35.06], [3.46, 1.22, 35.02], [1.35, 2.91, 34.62], [4.73, 6.52, 34.39], [1.37, 7.19, 33.96], [4.71, 3.07, 33.85], [0.05, 4.84, 33.52], [2.63, 4.82, 33.51], [4.74, 0.87, 33.21], [4.72, 4.97, 32.64], [0.04, 1.55, 32.65], [2.77, 1.62, 32.49], [5.92, 6.92, 31.94], [3.48, 6.87, 32.03], [1.34, 3.44, 32.16], [1.37, 7.55, 31.56], [5.97, 3.7, 31.41], [3.35, 3.99, 31.24], [1.18, 5.4, 31.16], [1.22, 1.97, 30.49]], "largest_force_eV_per_A": 0.126}, "notes_on_the_results": {"warnings": ["TeO₂'s bare levels, and so the dipole, are those of its partly filled plane, and may be far from a real surface's. So may the line-up, where the crystals hardly bond.", "YF₃'s bare levels, and so the dipole, are those of its partly filled plane, and may be far from a real surface's. So may the line-up, where the crystals hardly bond."]}, "run_times": ["structure search with the learned potential PET-MAD and D3 (168 atoms): 617 s on 16 vCPUs (AMD EPYC).", "r²SCAN+rVV10 potentials and edges of a bulk crystal in our DFT code, 2 runs (12 to 16 atoms): 5 s each on 16 vCPUs (AMD EPYC).", "HSE06 band edges of a bulk crystal in our DFT code, 2 runs (12 to 16 atoms): 9 to 10 s each on 16 vCPUs (AMD EPYC, Intel Xeon).", "r²SCAN+rVV10 relaxation of a slab in our DFT code, 5 runs (72 to 168 atoms): 59 to 745 s each on 16 vCPUs (AMD EPYC, Intel Xeon).", "r²SCAN+rVV10 single point of a slab in our DFT code, 5 runs (72 to 168 atoms): 43 to 259 s each on 16 vCPUs (AMD EPYC, Intel Xeon)."]}